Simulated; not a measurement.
{"formula": "Zr4InSi", "space_group": "P4/mcc", "property": "plasma frequency and Fermi velocity", "method": {"name": "r²SCAN", "program": "The DFT code and BoltzTraP2 26.3.1", "known_error": "In our tests on 28 metals, its plasma frequencies missed the measured ones by 13% in the median and were mostly too high, most of all in the magnets Fe and FeSn, at 1.7 and 2.6 times the measured."}, "notes": ["BoltzTraP2 interpolated the bands from 3570 irreducible k-points. The sums over the Fermi surface are at 300 K, without spin–orbit coupling. The plasma frequency is Drude's, unscreened. All electrons are taken to have one mean free path λ, which isn't calculated. Correlations that make electrons heavier are left out."], "values": {"plasma_frequency_eV": 3.08, "rms_fermi_velocity_1e5_m_per_s": 3.09, "resistivity_times_mean_free_path_1e-16_ohm_m2": 17.3, "lowest_plasma_frequency_eV": 2.89, "highest_plasma_frequency_eV": 3.44, "resistivity_times_mean_free_path_along_best_axis_1e-16_ohm_m2": 14.9, "resistivity_times_mean_free_path_along_worst_axis_1e-16_ohm_m2": 18.9}, "structure": {"cell": {"a": 6.776, "c": 5.53}, "sites": [["Zr", "8m", 0.1662, 0.36, 0], ["In", "2a", 0, 0, 0.25], ["Si", "2c", 0.5, 0.5, 0.25]], "relaxed_in": "r²SCAN", "starting_structure": "a guess, made by putting other elements into a known structure and scaling its cell"}, "ground_state": {"method": "r²SCAN", "program": "dft", "energy_above_hull_meV_per_atom": 63, "magnetic_order": "none"}, "notes_on_the_results": {"notes": ["The plasma frequency is 2.89 eV in the ab plane and 3.44 along c, with a root mean square of 3.08. On their own k-mesh, these sums have 0.80 states per eV and atom at the Fermi level.", "The resistivity times λ is 18.9 × 10⁻¹⁶ Ω m² in the ab plane and 14.9 along c, with a harmonic mean of 17.3."]}, "run_times": {"this_property": ["r²SCAN single point with band energies (12 atoms, 160 k-points, bands at 42 k-points): 16 s on 4 vCPUs (AMD EPYC).", "r²SCAN single point with band energies, 12 runs (12 atoms, 160 k-points): from 9 s (bands at 90 k-points) to 46 s (bands at 1,190 k-points) on 16 vCPUs (AMD EPYC), summing to 5.2 min.", "BoltzTraP2, band interpolation and Boltzmann transport, 5 runs (12 atoms, 10 bands): from 2 s (42 irreducible k-points) to 14 s (1,320 irreducible k-points) on 4 vCPUs (AMD EPYC), summing to 25 s.", "BoltzTraP2, band interpolation and Boltzmann transport (12 atoms, 10 bands, 3,570 irreducible k-points): 2.5 min on 32 vCPUs (AMD EPYC).", "Together these used 2.8 vCPU-hours."]}}